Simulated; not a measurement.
{"formula": "AgRuF5", "space_group": "C2/c", "property": "orbital make-up of the electronic states", "method": {"name": "r²SCAN, with Löwdin's projections of the states", "program": "our DFT code", "known_error": "In our tests on 61 crystals, our DFT code and VASP agreed within 0.05 eV on a centre and 1 point on a share nine times in ten, but another choice of orbitals often changes a share by 10 to 60% of itself, and typically moves a centre by 0.1 eV, or by 0.3 for an early metal's d and 0.7 for a metal's p."}, "notes": ["Our DFT code projects the states on free atoms' orbitals, made orthogonal by Löwdin's method, and our own script averages over energy, so counts and shares are approximate.", "A shell's centre is the mean energy of the middle 80% of its filled states, over all its element's atoms, and its marks are the means around their 10% and 90% points. Its count includes its share of the bonds, so a formally empty shell has one too.", "What a shell has below the lowest energy that is counted, as in the 2s bands of N, O and F, is left out, so its count can be short.", "Energies are from the valence-band top, and states are counted down to −12 eV. A shell may have gaps between its marks, so its centre is a mean and needn't be a level. Weight in a distant band can pull a mark far out, and the centre too.", "The shares of the highest filled and the lowest empty state are means over any states that are degenerate with them. Those within 0.3 eV can differ, since a flatter band nearby can outweigh that state.", "The rest of the states lies in shells that aren't named, such as most elements' outer s, or in no orbital, as between the atoms. Most metals' empty p shells aren't projected on, so their neighbours' counts and shares take in part of that weight.", "The remaining notes are on the crystal's structure and ground state.", "r²SCAN can choose the wrong magnetic order, or give one to a crystal that really has none."], "caution": "The crystal's structure or ground state is in some doubt; see the notes after the results.", "structure": {"cell": {"a": 8.91, "b": 10.148, "c": 6.214, "beta": 126.91}, "sites": [["Ag", "4e", 0, 0.1121, 0.25], ["Ru", "4c", 0.25, 0.25, 0], ["F", "4e", 0, 0.6672, 0.25], ["F", "8f", 0.1433, 0.0895, 0.0247], ["F", "8f", 0.256, 0.3084, 0.2925]], "relaxed_in": "r²SCAN", "starting_structure": "a guess, made by putting other elements into another crystal's structure, and relaxing or resizing it with learned potentials"}, "values": {"filled_shells": {"Ag 4d": {"electrons_per_atom": 9.9, "centre_eV": -1.07, "lower_mark_eV": -2.4, "upper_mark_eV": -0.6}, "Ru 4d": {"electrons_per_atom": 5.6, "centre_eV": -3.75, "lower_mark_eV": -7.3, "upper_mark_eV": -0.3}, "F 2p": {"electrons_per_atom": 5.5, "centre_eV": -4.87, "lower_mark_eV": -6.9, "upper_mark_eV": -2.8}}, "shares_within_0.3_eV_of_the_valence_band_top_percent": {"Ru 4d": 58, "F 2p": 25, "Ag 4d": 15, "the rest": 2}, "shares_within_0.3_eV_of_the_conduction_band_bottom_percent": {"Ru 4d": 72, "F 2p": 23, "Ag 4d": 2, "the rest": 3}, "shares_of_the_highest_filled_state_percent": {"Ru 4d": 64, "F 2p": 27, "Ag 4d": 8, "the rest": 2}, "shares_of_the_lowest_empty_state_percent": {"Ru 4d": 74, "F 2p": 22, "Ag 4d": 2, "the rest": 2}}, "ground_state": {"method": "r²SCAN", "program": "our DFT code", "energy_above_hull_meV_per_atom": 0, "magnetic_order": "antiferromagnetic"}, "notes_on_the_results": {"notes": ["The remaining notes are on the crystal's structure and ground state.", "An estimate puts this formula's other structure higher. It rests on a stored DFT result in our DFT code's r²SCAN+rVV10, shifted by a fit to the scale of our DFT code's r²SCAN. Only the shift depends on a structure that a learned potential relaxed.", "Without a U, the gap in r²SCAN of a compound with moments on an open d shell can be several times too narrow.", "The ground state leaves out spin–orbit coupling, which is strong on Ru, and can change or remove the moments, and with them the order and any gap."]}, "run_times": {"this_property": ["Our DFT code, r²SCAN single point with density of states (28 atoms, 75 k-points, 540-point k-mesh for the density of states, spin-polarised): 4.6 min on 16 vCPUs (AMD EPYC)."]}}